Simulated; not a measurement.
{"formula": "Ba3Ge6O9N4", "space_group": "P3", "property": "lattice thermal conductivity", "of": {"temperature_K": 300}, "method": {"name": "the phonons' Boltzmann equation with three-phonon, four-phonon and isotope scattering, and wave-like tunnelling between branches, on forces from r²SCAN", "program": "The DFT code, phono3py 4.13 and FourPhonon 1.3, with our own scripts for the force constants", "known_error": "In our test of r²SCAN near 300 K on 44 crystals that are bonded in three dimensions, it lay typically 13% above single crystals' measured values and 50% above polycrystals', and one in ten was off by a factor of 2."}, "notes": ["The crystal is taken as perfectly ordered, and any mixing of its elements on one kind of site, as in a solid solution, would usually lower the conductivity, and greatly if their masses differ widely.", "The conductivity is a mean over directions, for the perfect lattice as it is at 0 K, whether or not that survives to this temperature.", "The force constants were fitted to the forces in 92 randomly displaced supercells, with Born charges found by perturbation theory with r²SCAN.", "The strongest bonds set the cubic forces' share, which says little of a loosely held atom.", "The carriers' medians are weighted by the heat that each mode carries, and that of the free path needn't be the product of the other two. These medians follow whichever modes still carry the heat, so more scattering can raise them.", "Branches are counted from the lowest at each wavevector.", "The phonons' mesh has 343 wavevectors, and a listed mode's share of the heat is that of all its equivalent wavevectors together. The modes nearest Γ also stand for the longer waves that the mesh misses, so their shares, and those of the lowest frequencies, depend on the mesh.", "Tunnelling between branches is in the conductivity, and is left out of the shares of the heat and of the medians.", "An element's sites are numbered in the order in which the structure lists them.", "Wavevectors q are in the reciprocal axes of the conventional cell.", "The remaining notes are on the crystal's structure and ground state.", "The gap in r²SCAN is typically 20 to 30% too narrow, by our tests."], "values": {"conductivity_W_per_m_K": 1.6, "conductivity_by_axis_W_per_m_K": {"a": 1.8, "b": 1.8, "c": 1.3}, "isotopically_pure_conductivity_W_per_m_K": 1.6, "conductivity_in_100_nm_grains_W_per_m_K": 1.3, "conductivity_by_axis_within_one_100_nm_grain_W_per_m_K": {"a": 1.4, "b": 1.4, "c": 0.98}, "frequency_below_which_heat_is_carried_in_100_nm_grains_cm-1": {"50%": 46, "90%": 187}, "percent_of_heat_by_the_lowest_three_branches_in_100_nm_grains": 70, "lattice_thermal_diffusivity_mm2_per_s": 0.83, "isochoric_heat_capacity_MJ_per_m3_K": 1.97, "heat_carriers": {"median_free_path_nm": 28, "median_speed_km_per_s": 2.4, "median_lifetime_ps": 9.6, "percent_of_heat_capacity_that_carries_half_the_heat": 0.36}, "frequency_below_which_heat_is_carried_cm-1": {"50%": 38, "90%": 149}, "percent_of_heat_by_frequency_cm-1": {"0 to 50": 68, "50 to 100": 18, "100 to 150": 4, "150 to 200": 3, "200 to 250": 1, "250 to 300": 1, "over 300": 4}, "percent_of_heat_by_branch": {"1": 28, "2": 25, "3": 26, "4": 1, "5": 1, "6": 1, "7 to 66": 19}, "modes_that_carry_the_most_heat": [{"branch": 3, "at": "q = (1/7, 0, 0)", "equivalent_wavevectors": 6, "frequency_cm-1": 39, "speed_km_per_s": 4.9, "lifetime_ps": 15, "percent_of_heat": 10.3}, {"branch": 1, "at": "q = (1/7, 0, 0)", "equivalent_wavevectors": 6, "frequency_cm-1": 17, "speed_km_per_s": 2.4, "lifetime_ps": 42, "percent_of_heat": 7.2}, {"branch": 3, "at": "q = (0, 0, 1/7)", "equivalent_wavevectors": 2, "frequency_cm-1": 30, "speed_km_per_s": 4.3, "lifetime_ps": 33, "percent_of_heat": 6.2}, {"branch": 2, "at": "q = (1/7, 0, 0)", "equivalent_wavevectors": 6, "frequency_cm-1": 25, "speed_km_per_s": 3.3, "lifetime_ps": 16, "percent_of_heat": 5.2}, {"branch": 2, "at": "q = (0, 1/7, 1/7)", "equivalent_wavevectors": 6, "frequency_cm-1": 30, "speed_km_per_s": 3.5, "lifetime_ps": 15, "percent_of_heat": 4.5}, {"branch": 1, "at": "q = (1/7, 0, 1/7)", "equivalent_wavevectors": 6, "frequency_cm-1": 25, "speed_km_per_s": 2.3, "lifetime_ps": 28, "percent_of_heat": 3.7}, {"branch": 3, "at": "q = (1/7, 0, 1/7)", "equivalent_wavevectors": 6, "frequency_cm-1": 50, "speed_km_per_s": 4.6, "lifetime_ps": 6.8, "percent_of_heat": 3.6}, {"branch": 1, "at": "q = (0, 1/7, 1/7)", "equivalent_wavevectors": 6, "frequency_cm-1": 26, "speed_km_per_s": 2.3, "lifetime_ps": 26, "percent_of_heat": 3.4}], "heat_capacity_weighted_anharmonic_linewidth_percent_of_frequency": 2.9, "cubic_forces_at_classical_thermal_displacements_percent_of_harmonic": 15, "four_phonon_percent_of_heat_carrying_phonons_scattering": 10, "tunnelling_percent_of_conductivity": 21}, "structure": {"cell": {"a": 7.54, "c": 6.974}, "sites": [["Ba", "1a", 0, 0, 0], ["Ba", "1b", "1/3", "2/3", 0.1364], ["Ba", "1c", "2/3", "1/3", 0.1728], ["Ge", "3d", 0.037, 0.7818, 0.4745], ["Ge", "3d", 0.4456, 0.0672, 0.6996], ["O", "3d", 0.0043, 0.3745, 0.9327], ["O", "3d", 0.1165, 0.42, 0.5178], ["O", "3d", 0.2935, 0.2886, 0.2378], ["N", "1a", 0, 0, 0.5334], ["N", "3d", 0.4197, 0.2936, 0.6432]], "relaxed_in": "r²SCAN", "starting_structure": "a guess, made by putting other elements into another crystal's structure, and relaxing or resizing it with learned potentials"}, "ground_state": {"method": "r²SCAN", "program": "dft", "energy_above_hull_meV_per_atom": 1, "magnetic_order": "none"}, "notes_on_the_results": {"notes": ["The conductivity would be 9% higher without four-phonon scattering, and unchanged in the relaxation-time approximation.", "Our own correction for the longest sound waves, which phono3py's mesh samples poorly, gives 16% of the conductivity.", "The grains' walls are taken to scatter every phonon. The conductivity in grains includes 0.35 W/(m K) of tunnelling, which was calculated again with the walls' scattering added to the modes' widths. The values by axis within one grain include tunnelling.", "Tunnelling isn't calculated again for the mean values without four-phonon scattering and with one isotope of each element, but is held at 0.35 W/(m K).", "By the fitted force constants, the lowest optical mode at Γ is 64 cm⁻¹, moving the atoms mostly perpendicular to c, with 46% of its kinetic energy on Ba (26% on Ba3 and 15% on Ba1), 27% on Ge (17% on Ge2), 16% on N (15% on N2) and 12% on O; and the lowest mode of the waves that double the cell, at A, is 47 cm⁻¹, moving the atoms mostly perpendicular to c, with 52% of its kinetic energy on Ge (27% on Ge1 and 26% on Ge2), 20% on Ba, 14% on N (12% on N2) and 13% on O. A mode can be low because its atoms are heavy, so these shares needn't show which atom is held most loosely.", "A separate calculation of its harmonic spectrum, by frozen waves, found no imaginary mode at its own wavevectors."]}, "run_times": {"this_property": ["Drawing of randomly displaced supercells: 3 s on 4 vCPUs (AMD EPYC).", "r²SCAN single point, 94 runs: from 4 s (88 atoms, 2 k-points) to 81 s (110 atoms, 2×2×2 k-mesh) on 16 vCPUs, summing to 21 min.", "r²SCAN single point, 2 runs (66 atoms, 2 k-points): 15 to 16 s each on 4 vCPUs (AMD EPYC).", "r²SCAN DFPT permittivity and Born charges with their ground state (22 atoms, 36 k-points, further k-points of its own for the field's response): 17 s on 16 vCPUs (AMD EPYC).", "phono3py and FourPhonon, phonon Boltzmann transport with three-phonon scattering and randomly sampled four-phonon processes, after a fit of force constants to given forces (22 atoms, 343 three-phonon q-points): 7.8 min on 16 vCPUs (AMD EPYC).", "Together these used 7.9 vCPU-hours."]}}